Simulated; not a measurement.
{"formula": "CsRaVSe4", "space_group": "P2_1/m", "property": "orbital make-up of the electronic states", "method": {"name": "r²SCAN+rVV10, with Löwdin's projections of the states", "program": "our DFT code", "known_error": "In our tests on 61 crystals, our DFT code and VASP agreed within 0.05 eV on a centre and 1 point on a share nine times in ten, but another choice of orbitals often changes a share by 10 to 60% of itself, and typically moves a centre by 0.1 eV, or by 0.3 for an early metal's d and 0.7 for a metal's p."}, "notes": ["Our DFT code projects the states on free atoms' orbitals, made orthogonal by Löwdin's method, and our own script averages over energy, so counts and shares are approximate.", "A shell's centre is the mean energy of the middle 80% of its filled states, over all its element's atoms, and its marks are the means around their 10% and 90% points. Its count includes its share of the bonds, so a formally empty shell has one too.", "Energies are from the valence-band top, and states are counted down to −17 eV. A shell may have gaps between its marks, so its centre is a mean and needn't be a level. Weight in a distant band can pull a mark far out, and the centre too.", "The shares of the highest filled and the lowest empty state are means over any states that are degenerate with them. Those within 0.3 eV can differ, since a flatter band nearby can outweigh that state.", "The rest of the states lies in shells that aren't named, such as most elements' outer s, or in no orbital, as between the atoms. Most metals' empty p shells aren't projected on, so their neighbours' counts and shares take in part of that weight.", "The empty d shell of Ra is projected on for the shares, and not for the counts.", "The empty d shell of Cs isn't projected on, so the other atoms' shares take in part of that weight.", "The d shell of Ra is wide enough to take in part of the neighbours' states, so its weight in the filled states can be too high.", "These states are calculated without spin–orbit coupling, which would split Cs 5p and Se 4p.", "The remaining notes are on the crystal's structure and ground state.", "Nearly all the compounds of Ra from which the hull is built are copies of like elements' compounds, so a missing competing phase is likelier than usual.", "The gap in r²SCAN+rVV10 is typically 20 to 30% too narrow, by our tests."], "structure": {"cell": {"a": 6.888, "b": 7.154, "c": 10.141, "beta": 110.07}, "sites": [["Cs", "2e", 0.1539, 0.25, 0.404], ["Ra", "2e", 0.2823, 0.25, 0.974], ["V", "2e", 0.6608, 0.25, 0.7855], ["Se", "2e", 0.8267, 0.25, 0.0267], ["Se", "2e", 0.8865, 0.25, 0.6689], ["Se", "4f", 0.4537, 0.5039, 0.7282]], "relaxed_in": "r²SCAN+rVV10", "starting_structure": "a guess, made by putting other elements into another crystal's structure, with its cell estimated from like compounds, by learned potentials and a fit to DFT's volumes"}, "values": {"filled_shells": {"Cs 5p": {"electrons_per_atom": 6.0, "centre_eV": -7.82, "lower_mark_eV": -7.9, "upper_mark_eV": -7.7}, "V 3d": {"electrons_per_atom": 3.8, "centre_eV": -2.2, "lower_mark_eV": null, "upper_mark_eV": -1.7}, "Se 4p": {"electrons_per_atom": 4.8, "centre_eV": -1.83, "lower_mark_eV": -3.0, "upper_mark_eV": -0.5}}, "shares_within_0.3_eV_of_the_valence_band_top_percent": {"Se 4p": 94, "Ra 6d": 2, "V 3d": 2, "the rest": 2}, "shares_within_0.3_eV_of_the_conduction_band_bottom_percent": {"V 3d": 69, "Se 4p": 22, "Ra 6d": 4, "the rest": 5}, "shares_of_the_highest_filled_state_percent": {"Se 4p": 95, "V 3d": 2, "Ra 6d": 1, "the rest": 2}, "shares_of_the_lowest_empty_state_percent": {"V 3d": 72, "Se 4p": 18, "Ra 6d": 4, "the rest": 6}}, "ground_state": {"method": "r²SCAN+rVV10", "program": "our DFT code", "energy_above_hull_meV_per_atom": 0, "magnetic_order": "none"}, "notes_on_the_results": {"notes": ["Part of V 3d lies far down, among the s bands, which pull its lower mark down to −4.5 eV, so that isn't given as a value.", "The highest energy at which Cs 5p holds most of the states is −7.71 eV, and the next band begins 4.20 eV above that."]}, "run_times": {"this_property": ["Our DFT code, r²SCAN+rVV10 single point with density of states, 2 runs (14 atoms, 48 k-points, 432-point k-mesh for the density of states): 92 s to 2.4 min each on 16 vCPUs (Intel Xeon).", "Of these, the runs added for the analysis of the shells (methods run: r²SCAN+rVV10) used 39 vCPU-minutes.", "Of these, the runs added for the analysis of the band edges (methods run: r²SCAN+rVV10) used 25 vCPU-minutes.", "A calculation may also rest on runs that weren't added for it."]}}